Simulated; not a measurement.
{"series": "Competing phases: perovskite AZrO₃ with 2 Ca for A in 8 formula units, with its cations in a quasi-random order, stress-free", "what_changes": "A", "about": "These values are gathered from the members' own records, and the series may have further members that aren't given here. A pair of members is compared in the methods that have both. The methods disagree on it if two put it in opposite orders, each by more than any stated margin, and it's otherwise too close to tell if one is within that margin. Signs are counted likewise. A percentage is null where the mean size is within the margin. Agreement between methods doesn't show that they're right.", "quantities": [{"quantity": "its energy over the compounds into which it could split, in meV per formula unit", "methods_and_checks": ["DFT in VASP at 0 K, in small ordered cells, from structures that the learned potential PET-MAD proposed. Each functional has its own relaxations, but for HSE06, which is on the r²SCAN+rVV10 structures. For such cells it has no check against measurements. A doped cell is one arrangement in one shape of cell, either of which can decide the sign of a change."], "members": [{"member": "Ba", "note": "As the cell repeats, its added Ca atoms form endless rows of sites under 4 Å apart. ", "r²SCAN+rVV10": 170.0, "PBEsol": 139.8, "LDA": 151.1, "HSE06": 154.9}, {"member": "Sr", "note": "As the cell repeats, its added Ca atoms form endless rows of sites under 4 Å apart.", "r²SCAN+rVV10": 38.2, "PBEsol": 32.8, "LDA": 35.0, "HSE06": 34.9}], "agreement": {"margin": 1.5, "all methods": {"on_each_member's_sign": {"agree": 2, "disagree": 0}, "on_each_pair's_order": {"agree": 1, "disagree": 0}}, "PBEsol against r²SCAN+rVV10": {"on_each_member's_sign": {"agree": 2, "disagree": 0}, "on_each_pair's_order": {"agree": 1, "disagree": 0}, "mean_difference": -17.8, "mean_absolute_difference_as_percent_of_the_mean_size": 17.1, "mean_absolute_difference_in_changes_between_members_as_percent_of_their_mean_size": 18.8}, "LDA against r²SCAN+rVV10": {"on_each_member's_sign": {"agree": 2, "disagree": 0}, "on_each_pair's_order": {"agree": 1, "disagree": 0}, "mean_difference": -11.1, "mean_absolute_difference_as_percent_of_the_mean_size": 10.6, "mean_absolute_difference_in_changes_between_members_as_percent_of_their_mean_size": 11.9}, "HSE06 against r²SCAN+rVV10": {"on_each_member's_sign": {"agree": 2, "disagree": 0}, "on_each_pair's_order": {"agree": 1, "disagree": 0}, "mean_difference": -9.2, "mean_absolute_difference_as_percent_of_the_mean_size": 8.8, "mean_absolute_difference_in_changes_between_members_as_percent_of_their_mean_size": 9.0}}}]}